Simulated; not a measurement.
{"property": "cleavage with guests", "host": "Ru", "host_structure": "hcp", "plane": "(0 0 0 1)", "guest": "Al on Ru sites", "coverage": "1.75 per nm², which is 1 in 9 of the plane's own cells", "series": ["The cleavage of hcp Ru on (0 0 0 1), with guests on Ru sites, 1 in 9 cells", "The cleavage of hcp Ru on (0 0 0 1), with Al on Ru sites"], "definition": "The guests lie in an ordered sheet at the cut. The work of separation is the energy to part the crystal at a cut, per unit area, and so is the sum of the two new faces' energies. The rigid one moves the two sides apart with no atom relaxed, and the traction is its slope with the opening. The relaxed work's change for each guest is the guest's energy on the new face less that in the crystal, which is the segregation energy in Rice and Wang's theory of embrittlement. A negative one weakens the crystal. The number of guests is fixed, as in a fast fracture, and every cell is neutral. The relaxed work takes them from their lowest form in the crystal to their lowest on a face, and the rigid one parts the crystal as it has relaxed around them. The rigid values are those of one cut. The cut one layer further along, or one that leaves the guests on the other half, can be weaker. Other defects of the same atoms in the crystal, such as an interstitial guest beside a vacancy, weren't searched, and may be lower. The z axis is the plane's normal, so a slab's upper face is (0 0 0 1).", "method": "r²SCAN in VASP 6.6.1 (a patched build), on 72 sites that are 17.0 Å thick, in a cell of 8.11 × 8.11 Å at 60°, with about 12.5 Å of vacuum once they're apart. The learned potential PET-MAD ranked the plane's cuts, of which r²SCAN's lowest was taken, and searched the clean faces for a reconstruction in this cell. It then relaxed the guest from the faces' outermost Ru sites, and from each sort of Ru site in the crystal, in 22 relaxations. r²SCAN relaxed the lowest forms, and every value and structure here is DFT's. In the crystal the plane's lattice and the cell's lean were held, and its height relaxed on the coarser mesh, so the traction at no opening isn't quite zero. The guest was given no moment of its own in its relaxations. In the guest's relaxations, the host's own atoms were given moments only on a face whose clean form has some. Proposed forms in which a layer peels off, or a whole dense plane of a clean face slides onto other sites, were left out, since in a metastable crystal they begin another phase. The slab's middle, with 18 of its atoms, was held as in the crystal. The rest was relaxed on 12 k-points, and the energy is on 36 k-points, with Methfessel–Paxton smearing of 0.16 eV and, where its faces differ, a dipole correction. A relaxation had that only if the slab has a gap and its two vacuum levels differ by over 1 eV. The closed cell has the same points in the plane, and its cut was opened by lengthening its third vector, with fewer points along that as it opens, which can move the curve's tail by up to 3% of the work. All values are from plane waves to 600 eV and the PAW datasets Ru_sv_GW and Al. Stresses were corrected for the basis's Pulay stress. Moments, parallel on each face, were tried on any d elements among the atoms that lose bonds. A magnetic state is given if it's over 4 meV lower, so where moments are just setting in, a traction can be too high by a few per cent of the peak. PBEsol, RPBE and r²SCAN+rVV10 repeated the key energies, and the traction at r²SCAN's peak, as single points on its structures, strained to their own lattices, but for r²SCAN+rVV10, which is on r²SCAN's. The other functionals had the starting moments of r²SCAN's magnetic states, and tried no others. Bader's charges are from critic2. Neighbours are listed out to 3.22 Å, or to 1.22 times the nearest one's distance if that is more, and gaps are those on the k-mesh. There is no spin–orbit coupling, zero-point motion or temperature.", "known_errors": "On the cases calculated so far, the main method missed its check against published measurements, most of them taken from abstracts or at second hand: against solutes' measured enthalpies of segregation to elements' surfaces, the sign was right in 63 of 69. The size was off by 85% (0.33 eV) at the median of 30, and typically 1.7 times the measured one, and the order was right in 87% of the pairs whose measurements differ by over 30%. In a few tests, a finer k-mesh, a thicker slab or single points in a second code, our DFT code, moved a guest's change in the relaxed work by about 0.01 eV, or under 1% of its cell's work. A harder search of 9 random cases moved none by over 0.01 eV. Those forms are included, but a face, or a guest on a site, may have a lower one too. The changes in the rigid work and the traction depend far more on the guest's form, and on how it lies to the cut: with N in AlN, two equally low forms give the first as 0.0 and −1.0 eV. ", "change_in_the_relaxed_work_eV_per_guest": {"r2SCAN": -1.14, "PBEsol": -1.22, "RPBE": -1.02, "r2SCAN+rVV10": -1.26}, "agreement_on_that_change": "The methods agree on the sign. They span 0.24 eV, or 21% of their mean size.", "change_in_the_relaxed_work_percent": {"r2SCAN": -5.6, "PBEsol": -5.7, "RPBE": -5.8, "r2SCAN+rVV10": -5.4}, "change_in_the_rigid_work_eV_per_guest": {"r2SCAN": -1.14, "PBEsol": -1.2, "RPBE": -1.02, "r2SCAN+rVV10": -1.24}, "change_in_the_peak_traction_percent": {"r2SCAN": -4.0, "PBEsol": -4.5, "RPBE": -4.3, "r2SCAN+rVV10": -4.0}, "agreement_on_the_traction's_change": "The methods agree on the sign. They span 0.5 percentage points, or 12% of their mean size.", "relaxed_work_of_separation_J_per_m2": {"with_guests": {"r2SCAN": 5.38, "PBEsol": 5.74, "RPBE": 4.56, "r2SCAN+rVV10": 6.15}, "clean": {"r2SCAN": 5.7, "PBEsol": 6.09, "RPBE": 4.84, "r2SCAN+rVV10": 6.5}}, "peak_traction_GPa": {"with_guests": {"r2SCAN": 37.9, "PBEsol": 40.2, "RPBE": 33.3, "r2SCAN+rVV10": 40.3}, "clean": {"r2SCAN": 39.5, "PBEsol": 42.1, "RPBE": 34.8, "r2SCAN+rVV10": 41.9}}, "cut": {"bonds_broken_in_the_cell": "27 Ru–Ru of 2.64 Å", "outermost_atoms": "9 Ru on both faces", "gap_between_its_atomic_planes_ang": 2.13}, "perfect_crystal_r2SCAN": {"space_group": "P6_3/mmc (194)", "conventional_cell_to_which_the_indices_refer": {"a_ang": 2.704, "c_ang": 4.26, "gamma": 120.0}, "atoms": [{"element": "Ru", "neighbours_ang": "6 Ru at 2.641, 6 Ru at 2.704", "bader_charge_e": 0.0}]}, "guest_in_the_crystal_r2SCAN": {"distance_from_the_cut's_middle_ang": 1.07, "neighbours_ang": "6 Ru at 2.665, 6 Ru at 2.735", "bader_charge_e": 1.96, "expansion_along_the_normal_on_the_coarser_mesh_ang": 0.03, "that_on_the_finer_mesh_estimated_from_its_remaining_stress_ang": 0.01, "starts_on_the_coarser_mesh": [{"start": "one of the search's", "ended": "as the one given"}], "structure": {"cell_ang": [[8.113, 0.0, 0.0], [4.056, 7.026, 0.0], [0.0, 0.0, 17.076]], "atoms_ang": ["Ru -1.352 -0.778 1.095", "Ru -1.352 0.781 3.190", "Ru -1.352 -0.781 5.333", "Ru -1.352 0.781 7.471", "Ru -1.352 -0.781 9.609", "Ru -1.352 0.781 11.751", "Ru -1.352 -0.778 13.847", "Ru -0.003 1.560 1.095", "Ru 0.003 3.127 3.210", "Ru 0.001 1.562 5.333", "Ru 0.000 3.122 7.471", "Ru 0.001 1.562 9.609", "Ru 0.003 3.127 11.732", "Ru -0.003 1.560 13.847", "Ru 0.008 3.153 16.009", "Ru 1.352 3.903 1.070", "Ru 1.349 5.459 3.210", "Ru 1.352 3.903 5.341", "Ru 1.352 5.464 7.471", "Ru 1.352 3.903 9.600", "Ru 1.349 5.459 11.732", "Ru 1.352 3.903 13.871", "Ru 1.329 5.442 16.009", "Ru 1.350 -0.780 1.072", "Ru 1.358 0.781 3.210", "Ru 1.353 -0.781 5.327", "Ru 1.352 0.781 7.471", "Ru 1.353 -0.781 9.615", "Ru 1.358 0.781 11.732", "Ru 1.350 -0.780 13.870", "Ru 1.383 0.772 16.009", "Ru 2.704 1.561 1.070", "Ru 2.704 3.123 3.200", "Ru 2.704 1.561 5.341", "Ru 2.704 3.123 7.471", "Ru 2.704 1.561 9.600", "Ru 2.704 3.123 11.741", "Ru 2.704 1.561 13.871", "Ru 2.704 3.123 16.009", "Ru 4.057 3.903 1.070", "Ru 4.059 5.459 3.210", "Ru 4.057 3.903 5.341", "Ru 4.056 5.464 7.471", "Ru 4.057 3.903 9.600", "Ru 4.059 5.459 11.732", "Ru 4.057 3.903 13.871", "Ru 4.079 5.442 16.009", "Ru 4.058 -0.780 1.072", "Ru 4.050 0.781 3.210", "Ru 4.055 -0.781 5.327", "Ru 4.056 0.781 7.471", "Ru 4.055 -0.781 9.615", "Ru 4.050 0.781 11.732", "Ru 4.058 -0.780 13.870", "Ru 4.026 0.772 16.009", "Ru 5.411 1.560 1.095", "Ru 5.405 3.127 3.210", "Ru 5.408 1.562 5.333", "Ru 5.408 3.122 7.471", "Ru 5.408 1.562 9.609", "Ru 5.405 3.127 11.732", "Ru 5.411 1.560 13.847", "Ru 5.400 3.153 16.009", "Ru 6.760 3.901 1.072", "Ru 6.760 5.464 3.192", "Ru 6.760 3.904 5.327", "Ru 6.760 5.464 7.471", "Ru 6.760 3.904 9.615", "Ru 6.760 5.464 11.749", "Ru 6.760 3.901 13.870", "Ru 6.760 5.464 16.009", "Al -1.352 0.781 16.009"]}}, "guest_on_a_face_r2SCAN": {"face": "upper", "height_over_the_host's_outermost_atom_ang": 0.11, "neighbours_ang": "3 Ru at 2.714, 6 Ru at 2.763", "bader_charge_e": 1.33, "work_function_eV": {"upper_face": 4.95, "lower_face": 5.0}, "starts_on_the_coarser_mesh": [{"start": "one of the search's", "ended": "as the one given"}], "structure": {"cell_ang": [[8.113, 0.0, 0.0], [4.056, 7.026, 0.0], [0.0, 0.0, 27.4]], "atoms_ang": ["Ru -1.351 -0.781 6.309", "Ru -1.351 0.780 8.366", "Ru -1.351 -0.785 10.486", "Ru -1.351 0.780 12.641", "Ru -1.351 -0.781 14.771", "Ru -1.351 0.780 16.921", "Ru -1.351 -0.775 19.009", "Ru 0.001 1.561 6.309", "Ru 0.000 3.124 8.357", "Ru 0.005 1.563 10.486", "Ru 0.001 3.122 12.641", "Ru 0.001 1.561 14.771", "Ru 0.002 3.126 16.901", "Ru -0.004 1.558 19.009", "Ru 0.027 3.172 21.107", "Ru 1.354 3.903 6.311", "Ru 1.352 5.464 8.357", "Ru 1.351 3.904 10.499", "Ru 1.353 5.464 12.641", "Ru 1.353 3.903 14.771", "Ru 1.350 5.462 16.901", "Ru 1.349 3.905 19.057", "Ru 1.323 5.417 21.107", "Ru 1.351 -0.780 6.308", "Ru 1.354 0.779 8.357", "Ru 1.352 -0.780 10.496", "Ru 1.353 0.780 12.641", "Ru 1.353 -0.781 14.771", "Ru 1.357 0.779 16.901", "Ru 1.350 -0.779 19.052", "Ru 1.409 0.778 21.107", "Ru 2.705 1.562 6.311", "Ru 2.705 3.122 8.355", "Ru 2.705 1.559 10.499", "Ru 2.705 3.122 12.641", "Ru 2.705 1.561 14.771", "Ru 2.705 3.122 16.922", "Ru 2.705 1.556 19.057", "Ru 2.705 3.122 21.094", "Ru 4.057 3.903 6.311", "Ru 4.059 5.464 8.357", "Ru 4.060 3.904 10.499", "Ru 4.057 5.464 12.641", "Ru 4.057 3.903 14.771", "Ru 4.061 5.462 16.901", "Ru 4.062 3.905 19.057", "Ru 4.087 5.417 21.107", "Ru 4.059 -0.780 6.308", "Ru 4.057 0.779 8.357", "Ru 4.059 -0.780 10.496", "Ru 4.057 0.780 12.641", "Ru 4.057 -0.781 14.771", "Ru 4.054 0.779 16.901", "Ru 4.061 -0.779 19.052", "Ru 4.002 0.778 21.107", "Ru 5.410 1.561 6.309", "Ru 5.410 3.124 8.357", "Ru 5.406 1.563 10.486", "Ru 5.410 3.122 12.641", "Ru 5.410 1.561 14.771", "Ru 5.409 3.126 16.901", "Ru 5.415 1.558 19.009", "Ru 5.384 3.172 21.107", "Ru 6.762 3.901 6.308", "Ru 6.762 5.464 8.357", "Ru 6.762 3.902 10.496", "Ru 6.762 5.464 12.641", "Ru 6.762 3.903 14.771", "Ru 6.762 5.464 16.923", "Ru 6.762 3.899 19.052", "Ru 6.762 5.464 21.119", "Al -1.351 0.780 21.234"]}}, "clean_slab_r2SCAN": {"work_function_eV": 5.0, "largest_move_from_the_crystal's_sites_ang": 0.06}, "rigid_opening_with_guests_r2SCAN": {"columns": ["opening_ang", "energy_J_per_m2", "traction_GPa"], "rows": ["0 | 0.0 | 0.58", "0.25 | 0.483 | 32.0", "0.45 | 1.192 | 37.7", "0.51 | 1.418 | 37.9", "0.65 | 1.939 | 36.9", "0.9 | 2.801 | 32.1", "1.4 | 4.089 | 19.9", "2.2 | 5.091 | 7.06", "apart | 5.557 | –"]}, "rigid_opening_clean_r2SCAN": {"columns": ["opening_ang", "energy_J_per_m2", "traction_GPa"], "rows": ["0 | 0.0 | -0.06", "0.25 | 0.507 | 33.6", "0.45 | 1.249 | 39.3", "0.51 | 1.483 | 39.5", "0.65 | 2.026 | 38.6", "0.9 | 2.931 | 33.9", "1.4 | 4.303 | 21.4", "2.2 | 5.389 | 7.56", "apart | 5.878 | –"]}, "run_times": ["r²SCAN relaxation of the crystal, in VASP (2 atoms): 491 s on 16 vCPUs (AMD EPYC).", "a search of cuts and their faces on the learned potential PET-MAD (8 atoms): 147 s on 16 vCPUs (AMD EPYC).", "r²SCAN relaxation of a slab, in VASP (8 atoms): 353 s on 16 vCPUs (AMD EPYC).", "r²SCAN trial of moments, in VASP (8 atoms): 485 s on 16 vCPUs (AMD EPYC).", "r²SCAN relaxation of a slab, from a shake, in VASP (8 atoms): 817 s on 16 vCPUs (AMD EPYC).", "a search of faces in a wider cell on the learned potential PET-MAD (72 atoms): 321 s on 16 vCPUs (AMD EPYC).", "r²SCAN relaxation of a slab, in VASP, 2 runs (72 atoms): 6,030 to 13,570 s each on 32 vCPUs (AMD EPYC).", "r²SCAN trial of moments, in VASP (72 atoms): 16,305 s on 32 vCPUs (AMD EPYC).", "r²SCAN relaxation of a slab, from a shake, in VASP (72 atoms): 21,205 s on 32 vCPUs (Intel Xeon).", "a search of a guest's sites on the learned potential PET-MAD (72 atoms): 137 s on 16 vCPUs (AMD EPYC).", "r²SCAN single point of the closed cell, in VASP, 3 runs (72 atoms): 3,033 to 5,736 s each on 32 vCPUs (AMD EPYC).", "r²SCAN single point of a slab, in VASP, 4 runs (72 atoms): 8,468 to 27,417 s each on 32 vCPUs (AMD EPYC, Intel Xeon).", "r²SCAN single point of a partly opened cut, in VASP, 14 runs (72 atoms): 3,334 to 7,760 s each on 32 vCPUs (AMD EPYC, Intel Xeon).", "PBEsol relaxation of the crystal, in VASP (2 atoms): 73 s on 16 vCPUs (AMD EPYC).", "PBEsol single point of the closed cell, in VASP, 2 runs (72 atoms): 3,542 to 3,774 s each on 32 vCPUs (AMD EPYC).", "PBEsol single point of a slab, in VASP, 4 runs (72 atoms): 3,314 to 5,691 s each on 32 vCPUs (AMD EPYC).", "PBEsol single point of a partly opened cut, in VASP, 2 runs (72 atoms): 3,872 to 4,013 s each on 32 vCPUs (AMD EPYC).", "RPBE relaxation of the crystal, in VASP (2 atoms): 80 s on 16 vCPUs (AMD EPYC).", "RPBE single point of the closed cell, in VASP, 2 runs (72 atoms): 3,327 to 4,177 s each on 32 vCPUs (AMD EPYC).", "RPBE single point of a slab, in VASP, 4 runs (72 atoms): 5,054 to 7,701 s each on 32 vCPUs (AMD EPYC).", "RPBE single point of a partly opened cut, in VASP, 2 runs (72 atoms): 4,408 to 5,962 s each on 32 vCPUs (AMD EPYC).", "r²SCAN+rVV10 single point of the closed cell, in VASP, 2 runs (72 atoms): 3,343 to 3,480 s each on 32 vCPUs (AMD EPYC).", "r²SCAN+rVV10 single point of a slab, in VASP, 4 runs (72 atoms): 3,790 to 6,820 s each on 32 vCPUs (AMD EPYC).", "r²SCAN+rVV10 single point of a partly opened cut, in VASP, 2 runs (72 atoms): 4,068 to 5,172 s each on 32 vCPUs (AMD EPYC).", "r²SCAN relaxation of the crystal with its guest, in VASP, 2 runs (72 atoms): 4,901 to 18,532 s each on 32 vCPUs (AMD EPYC)."]}